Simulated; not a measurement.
{"property": "nucleation of a metal on a surface: a small cluster, flat against heaped", "metal": "Pd", "atoms": 6, "substrate": "bare monoclinic HfO₂(-111)", "series": ["Pd clusters on bare monoclinic HfO₂(-111), by the number of atoms", "Clusters of 6 atoms on bare monoclinic HfO₂(-111), by the metal", "Clusters of 6 Pd atoms, by the substrate"], "slab": "The slab was cut from the bulk crystal, with 3 trilayers, of which the lowest is held. Its back is bare and relaxed. Its cell has 108 atoms.", "method": "Plane-wave PAW DFT, with a dipole correction, a 2×2 k-mesh and 0.03 eV of Gaussian smearing, from which the energies are extrapolated to none. r²SCAN+rVV10 (cutoff 570 eV) chose the structures. PBEsol (510 eV) and rev-vdW-DF2 (510 eV) relaxed those again wherever they give a value, with no wider search. All are on r²SCAN+rVV10's lattice. HSE06+D3(BJ) (510 eV) gives single points on r²SCAN+rVV10's structures. In the DFT code each final energy had a search for lower electronic states with collinear spins, which doesn't try every magnetic order. There is no spin–orbit, zero-point or thermal term, and no vibrations were calculated. The free atom is in each method's lowest state, which needn't be the real atom's.", "search": "The learned potentials PET-MAD-S v1.6.0 and PET-OMat-S v1.0.0 (with D3) and a third one relaxed 530 random, grown and altered starts, and any that split or came within 4.3 Å of its periodic image was dropped. r²SCAN+rVV10 at 450 eV on a 1×1 k-mesh shifted off Γ began to relax 26 of their low structures, and went on with 6, of which 4 had the full settings. A potential also chose some of the relaxations' steps, but every structure here ends on DFT's own forces (at most 0.06 eV/Å, or 0.08 in the other relaxed methods).", "definitions": "A cluster is heaped if an atom sits on top of others, or stands over 1.2 Å above one and clearly further from the slab, so an upright one counts. Any other is called flat, and can be tilted, puckered or even three-dimensional. Either may be a saddle. One under which a bond of the slab has parted counts apart, as reacted. Reactions, alloying and defects weren't searched for. But for their difference, the energies are of the lower of flat and heaped, and a positive binding is a gain.", "known_errors": "This method missed our own marks against measurements. In r²SCAN+rVV10, dimers' binding on metals had a median error of 47% (0.09 eV; always guessing the measured median gives 34%), too strong in 6 of 14, with the right sign in 10 of 11 changes over 0.1 eV. Lone atoms' binding, nearly all on metals, had a median error of 26% (0.53 eV; always guessing the measured median gives 15%), too strong in 21 of 26, with the right sign in 48 of 62 changes over 0.1 eV. Whether the flat cluster of six is the lower gave the observed wetting in 50 of 59 pairs, and wrongly said 'wets' in 9 and 'does not wet' in 0, while guessing that metals alone are wetted gets 50. No nitride, silica or passivated face was among these. A search of twice the effort from another seed, on 25 random pairs of this sort, ended over 0.1 eV lower for 8 of 129 structures and as much higher for 1 (by at most 1.2 eV, or 11% of that one's binding against free atoms). It found 6 forms that the first hadn't, and missed 3. With a denser mesh (and a metal one layer thicker) or a wider sheet, the binding per atom of 12 clusters of four against free atoms moved by at most 0.09 eV (2%). Heaped less flat moved by at most 0.11 eV (10% of its mean size), but for one case whose new search missed the lowest heap, by 2.0 eV.", "doubts": ["Bulk Pd is magnetic in r²SCAN+rVV10, which the real metal isn't.", "Some of these results are doubtful; see the notes after them."], "energies_eV": {"heaped less flat, for the whole cluster (positive if flat is lower)": {"r²SCAN+rVV10": -0.59, "PBEsol": -0.55, "rev-vdW-DF2": -0.57, "HSE06+D3(BJ)": -0.64}, "binding per atom, against lone adatoms": {"r²SCAN+rVV10": 0.73, "PBEsol": 0.78, "rev-vdW-DF2": 0.71, "HSE06+D3(BJ)": 0.56}, "binding of the last atom, against a lone adatom": {"r²SCAN+rVV10": 0.73, "PBEsol": 0.86, "rev-vdW-DF2": 0.79}, "energy per atom over the bulk metal": {"r²SCAN+rVV10": 1.33, "PBEsol": 1.36, "rev-vdW-DF2": 1.26}, "binding per atom, against free atoms": {"r²SCAN+rVV10": 3.1, "PBEsol": 3.09, "rev-vdW-DF2": 2.76, "HSE06+D3(BJ)": 2.48}, "binding against two clusters, of 4 and 2 atoms": {"r²SCAN+rVV10": 1.5, "PBEsol": 1.81, "rev-vdW-DF2": 1.58, "HSE06+D3(BJ)": 1.34}, "binding against two clusters, of 3 and 3 atoms": {"r²SCAN+rVV10": 1.93, "PBEsol": 2.38, "rev-vdW-DF2": 2.31}}, "agreement_on_the_sign": {"heaped less flat, for the whole cluster (positive if flat is lower)": "all 4 methods agree", "binding per atom, against lone adatoms": "all 4 methods agree"}, "reacted_over_the_lowest_intact_in_r²SCAN+rVV10_eV": -0.19, "structures_in_r²SCAN+rVV10": {"surface_cell_ang": [[11.87, 0.0], [-4.94, 11.03]], "flat": {"shape": "planar", "raised_atoms": 0, "distances_between_neighbours_ang": [2.48, 2.53, 2.54, 2.58, 2.59, 2.62, 2.66, 2.74, 2.81], "each_atom's_nearest_in_the_slab_ang": ["Hf 2.84, O 3.14", "O 2.15", "O 2.07", "O 2.12", "O 2.24", "O 2.16"], "heights_over_the_clean_slab's_highest_atom_but_H_ang": [1.47, 0.88, 1.34, 0.85, 1.39, 1.03], "largest_move_of_a_slab_atom_but_H_ang": 0.5, "bader_charge_e": -0.05, "atoms'_Hirshfeld_moments_muB": [0.1, 0.0, 0.1, 0.2, -0.1, -0.3], "moment_of_the_cell_muB": 0.0, "highest_filled_and_lowest_empty_level_on_the_mesh_from_the_vacuum_eV": [-4.97, -4.39], "binding_within_the_cluster_lifted_off_and_frozen_eV": 10.71, "binding_of_that_frozen_cluster_to_the_slab_eV": 7.33, "distance_to_its_periodic_image_ang": 6.8, "atoms_from_its_middle_ang": ["Pd -0.16 -0.24 0.31", "Pd 1.33 1.71 -0.28", "Pd 2.41 -0.77 0.18", "Pd 0.58 -2.53 -0.31", "Pd -2.69 -0.20 0.23", "Pd -1.46 2.03 -0.13"], "nearest_slab_atoms_ang": ["O 2.55 -0.86 -1.88", "O -1.15 -3.44 -1.14", "O 2.40 3.08 -1.55", "O -0.61 3.75 -1.13", "O -3.93 -0.82 -1.53", "O 1.71 -4.42 -1.58", "O -3.30 3.00 -1.66", "Hf -2.66 0.82 -2.29", "Hf 0.55 3.01 -2.67", "O -0.73 1.41 -2.79", "O 0.90 -2.37 -3.12", "Hf 0.44 -0.36 -2.46", "Hf 3.56 1.14 -2.03", "O -1.52 -0.97 -2.42", "Hf -0.10 -4.31 -2.69", "O 1.74 1.18 -3.29", "O 5.07 0.21 -1.13", "Hf 2.95 -2.89 -2.31", "Hf -2.74 -2.60 -2.08"]}, "heaped": {"shape": "three-dimensional", "raised_atoms": 1, "distances_between_neighbours_ang": [2.54, 2.55, 2.56, 2.57, 2.57, 2.57, 2.57, 2.59, 2.69, 3.23], "each_atom's_nearest_in_the_slab_ang": ["O 2.04", "O 4.33", "O 2.21", "O 2.16", "O 2.21", "O 2.11"], "heights_over_the_clean_slab's_highest_atom_but_H_ang": [1.52, 2.9, 1.14, 1.36, 1.15, 1.0], "largest_move_of_a_slab_atom_but_H_ang": 0.49, "bader_charge_e": -0.03, "atoms'_Hirshfeld_moments_muB": [-0.3, 0.0, 0.3, -0.3, 0.1, 0.2], "moment_of_the_cell_muB": 0.0, "highest_filled_and_lowest_empty_level_on_the_mesh_from_the_vacuum_eV": [-4.72, -4.22], "binding_within_the_cluster_lifted_off_and_frozen_eV": 11.8, "binding_of_that_frozen_cluster_to_the_slab_eV": 6.82, "distance_to_its_periodic_image_ang": 7.8, "atoms_from_its_middle_ang": ["Pd -0.56 -2.24 0.01", "Pd -0.22 -0.12 1.39", "Pd -0.52 1.72 -0.38", "Pd -2.26 -0.32 -0.15", "Pd 1.54 -0.76 -0.36", "Pd 2.04 1.72 -0.51"], "nearest_slab_atoms_ang": ["O -0.71 -3.61 -1.50", "O 2.89 3.04 -1.91", "O -3.43 -0.85 -1.90", "O 2.94 -0.99 -2.05", "O -0.18 3.60 -1.49", "Hf 0.91 -0.45 -2.89", "Hf -2.18 0.78 -2.67", "O -0.25 1.34 -3.14", "Hf 4.04 0.98 -2.35", "Hf 1.04 2.94 -3.00", "O -1.03 -1.05 -2.76", "Hf -2.27 -2.68 -2.44", "O -2.81 2.84 -2.08", "O 2.22 1.09 -3.63"]}, "reacted": {"shape": "three-dimensional", "distances_between_neighbours_ang": [2.53, 2.53, 2.54, 2.55, 2.55, 2.58, 2.61, 2.66, 2.71, 3.24], "each_atom's_nearest_in_the_slab_ang": ["Hf 4.38", "O 2.17", "O 2.14", "O 2.06", "O 2.25", "O 2.06"], "heights_over_the_clean_slab's_highest_atom_but_H_ang": [2.85, 1.05, 1.22, 1.27, 1.41, 0.98], "slab_bonds_parted": {"Hf–O": 1}, "largest_move_of_a_slab_atom_but_H_ang": 1.08, "bader_charge_e": -0.02, "atoms'_Hirshfeld_moments_muB": [0.0, 0.0, -0.3, 0.3, 0.1, -0.2], "moment_of_the_cell_muB": 0.0, "highest_filled_and_lowest_empty_level_on_the_mesh_from_the_vacuum_eV": [-4.75, -4.21], "distance_to_its_periodic_image_ang": 7.5, "atoms_from_its_middle_ang": ["Pd 0.40 -0.21 1.39", "Pd 2.27 -0.34 -0.42", "Pd 0.53 1.72 -0.24", "Pd 0.42 -2.24 -0.20", "Pd -1.61 -0.70 -0.05", "Pd -2.00 1.78 -0.48"], "nearest_slab_atoms_ang": ["O -2.72 3.44 -1.47", "O -0.16 -3.78 -1.45", "O 0.37 3.50 -1.43", "O 3.49 -1.11 -2.04", "O -2.93 -1.17 -1.81", "Hf 1.42 -0.68 -2.84", "Hf -1.63 0.34 -2.64", "O 0.23 1.10 -2.96", "O -0.54 -1.35 -2.81", "Hf 1.50 2.75 -2.95", "Hf 4.49 0.85 -2.32", "Hf -1.79 -2.97 -2.37", "O -3.58 1.11 -3.26"]}}, "states_in_HSE06+D3(BJ)": {"flat": {"moment_of_the_cell_muB": 0.0, "highest_filled_and_lowest_empty_level_on_the_mesh_from_the_vacuum_eV": [-5.22, -3.78]}, "heaped": {"moment_of_the_cell_muB": 0.0, "highest_filled_and_lowest_empty_level_on_the_mesh_from_the_vacuum_eV": [-5.12, -3.71]}, "clean slab": {"band_edges_from_the_vacuum_on_a_2x2_mesh_through_Gamma_eV": [-7.52, -1.91]}, "D3's_part_of_heaped_less_flat_which_can_jump_with_coordination_eV": 0.22}, "lone_adatom": {"binding_against_the_free_atom_eV": {"r²SCAN+rVV10": 2.38, "PBEsol": 2.31, "rev-vdW-DF2": 2.05, "HSE06+D3(BJ)": 1.91}, "in_r²SCAN+rVV10": {"each_atom's_nearest_in_the_slab_ang": ["O 2.27, O 2.32, Hf 2.58"], "heights_over_the_clean_slab's_highest_atom_but_H_ang": [0.62], "largest_move_of_a_slab_atom_but_H_ang": 0.29, "bader_charge_e": 0.06, "atoms'_Hirshfeld_moments_muB": [0.0], "moment_of_the_cell_muB": 0.0, "highest_filled_and_lowest_empty_level_on_the_mesh_from_the_vacuum_eV": [-5.25, -2.56]}}, "free_atom's_unpaired_electrons": {"r²SCAN+rVV10": 0.0, "PBEsol": 0.0, "rev-vdW-DF2": 0.0, "HSE06+D3(BJ)": 0.0}, "bulk_metal_cohesive_energy_eV": {"r²SCAN+rVV10": 4.44, "PBEsol": 4.44, "rev-vdW-DF2": 4.02}, "clean_slab_in_r²SCAN+rVV10": {"band_edges_from_the_vacuum_on_a_2x2_mesh_through_Gamma_eV": [-6.84, -2.35]}, "other_runs": "Those of the lone adatom, the clean slab and the other references are in this pair's record of two atoms, and each smaller cluster's in its own.", "notes_on_the_results": {"doubts": ["With 6 Pd a reacted structure lies lower in r²SCAN+rVV10, so the intact ones that the energies use are only metastable."]}, "run_times": ["relaxations with a learned potential, and not DFT, 5 runs (114 atoms): 1 to 27 s each on one shared H100.", "search for a cluster's structures on the learned potential PET-MAD-S v1.6.0 (114 atoms): 778 s on 8 vCPUs (Intel Xeon).", "search for a cluster's structures on the learned potential PET-OMat-S v1.0.0 (114 atoms): 649 s on 8 vCPUs (Intel Xeon).", "r²SCAN+rVV10 points of a first look at a cluster, in the DFT code, 8 runs (114 atoms): 205 to 1,121 s each on 8 vCPUs (AMD EPYC, Intel Xeon).", "r²SCAN+rVV10 points of a first look at a cluster (first steps chosen on PET-MAD-S v1.6.0, corrected to them), in the DFT code, 10 runs (114 atoms): 250 to 769 s each on 8 vCPUs (AMD EPYC, AMD EPYC 9755, Intel Xeon).", "r²SCAN+rVV10 points of a first look at a cluster (first steps chosen on PET-OMat-S v1.0.0, corrected to them), in the DFT code, 8 runs (114 atoms): 221 to 1,117 s each on 8 vCPUs (AMD EPYC, AMD EPYC 9755, Intel Xeon).", "r²SCAN+rVV10 points that relax a cluster, in the DFT code, 3 runs (114 atoms): 205 to 670 s each on 8 vCPUs (AMD EPYC, Intel Xeon).", "r²SCAN+rVV10 points that relax a cluster (first steps chosen on PET-MAD-S v1.6.0, corrected to them), in the DFT code, 2 runs (114 atoms): 132 to 396 s each on 8 vCPUs (AMD EPYC, Intel Xeon).", "r²SCAN+rVV10 points that relax a cluster (first steps chosen on PET-OMat-S v1.0.0, corrected to them), in the DFT code (114 atoms): 331 s on 8 vCPUs (AMD EPYC).", "r²SCAN+rVV10 points that relax a cluster, with the search for lower states, in the DFT code (114 atoms): 3,177 s on 16 vCPUs (Intel Xeon).", "r²SCAN+rVV10 points that relax a cluster, with the search for lower states (first steps chosen on PET-OMat-S v1.0.0, corrected to them), in the DFT code (114 atoms): 990 s on 16 vCPUs (AMD EPYC).", "r²SCAN+rVV10 points that relax a cluster, with the search for lower states (first steps chosen on PET-MAD-S v1.6.0, corrected to them), in the DFT code, 2 runs (114 atoms): 890 to 907 s each on 16 vCPUs (AMD EPYC).", "PBEsol points that relax a cluster, with the search for lower states, in the DFT code (114 atoms): 1,727 s on 16 vCPUs (Intel Xeon).", "rev-vdW-DF2 points that relax a cluster, with the search for lower states, in the DFT code (114 atoms): 551 s on 16 vCPUs (AMD EPYC).", "HSE06+D3(BJ) single point, with no result as it ran out of memory, 2 runs: 3,623 to 8,357 s each on 32 vCPUs (Intel Xeon).", "HSE06+D3(BJ) single point of a cluster on its slab, with the search for lower states, in the DFT code (114 atoms): 142 s on one H100.", "r²SCAN+rVV10 single points of a cluster lifted off its slab, with the search for lower states, in the DFT code, 2 runs (6 atoms): 292 to 743 s each on 8 vCPUs (AMD EPYC 9755, Intel Xeon).", "PBEsol points that relax a cluster, with the search for lower states (first steps chosen on PET-OMat-S v1.0.0, corrected to them), in the DFT code (114 atoms): 623 s on 16 vCPUs (AMD EPYC).", "rev-vdW-DF2 points that relax a cluster, with the search for lower states (first steps chosen on PET-OMat-S v1.0.0, corrected to them), in the DFT code (114 atoms): 1,241 s on 16 vCPUs (Intel Xeon).", "HSE06+D3(BJ) single point of a cluster on its slab, with the search for lower states, in the DFT code (114 atoms): 8,870 s on 60 vCPUs (Intel Xeon)."]}